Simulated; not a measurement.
{"material": "P-3m1 MgBe₂N₂(10-11) on Pnma CuSbS₂(001)", "family": "junctions of semiconductors and insulators", "design": {"substrate": "CuSbS2", "film": "MgBe2N2", "fit": 1}, "method": "One abrupt interface between two stoichiometric slabs in vacuum, at 0 K, with the film strained to the substrate. Indices are on the axes of each space group's standard setting. Each crystal was relaxed beforehand in r²SCAN+rVV10 in VASP. The learned potential PET-MAD ranked its faces and endings, and with D3 chose the arrangement, and but for magnetic metals and some other magnets set the film's thinning and inner displacements and each slab's far face, which DFT holds as they are. r²SCAN+rVV10 in our DFT code (PAW, 480 eV, dipole correction) relaxed up to 6 Å on each side of the interface, and the same atoms of each slab alone, for up to three pairs of endings. The values are those of the pair with the highest work of separation less the cost of its two cuts, which is the potential's less what the bare slabs gain in DFT. Band edges are those of the unstrained bulk crystals in HSE06, plus any spin–orbit shift from r²SCAN in VASP, lined up by the atoms' potentials in each slab's middle, and followed to the interface along any field there.", "check_against_measurements": {"summary": "The valence offsets were compared with published measurements on 103 pairs, whatever face was measured, and the conduction offsets on 40, many of them derived from measured gaps. They were 0.91 and 0.93 eV off (root mean square). Half of the valence offsets were within 0.38 eV, but 19 missed by over 1 eV, and the worst by 3.9 eV. Sorted afterwards, those with a face that is said to be made neutral by a partly filled plane, or with a warning of a field, did no better than predicting no change, and those with a gap of over 6 eV were about 1.2 eV off. The work and the dipole are unchecked. About a fifth of the library was added after this comparison: most of its magnets, ordered alloys and semimetals, every crystal of over 24 atoms, and those with Pr, Nd or a noble gas.", "properties": {"valence offset": {"bar": "missed, with a mean error in a change of 0.92 eV, against a bar of 0.35 and 1.76 for predicting no change", "least_change_taken_as_resolved": "0.95 eV"}, "conduction offset": {"bar": "missed, with a mean error in a change of 0.70 eV, against a bar of 0.35 and 1.42 for predicting no change", "least_change_taken_as_resolved": "0.95 eV"}}}, "warnings": ["Nothing tests how far the two crystals would react in time, or whether this interface could be grown. Other faces, endings or oxygen contents can give very different values."], "substrate": {"formula": "CuSbS2", "space_group": "Pnma", "lattice_lengths_A": [6.042, 3.769, 14.415], "face": "(001)", "cells_in_the_ending": 1, "outer_planes_before_relaxing": "CuS, S at 1.2 Å, Sb at 1.7 Å", "on_the_relaxed_bare_face": "each element's outermost atom lies at a depth of 0.0 Å for S, 0.6 Å for Cu and 1.6 Å for Sb", "hse06_gap_eV": 1.64, "r2scan_rvv10_gap_without_spin_orbit_coupling_eV": 1.0, "spin_orbit_coupling_included": true, "bare_ionisation_energy_eV": 5.86, "bare_electron_affinity_eV": 4.22}, "film": {"formula": "MgBe2N2", "space_group": "P-3m1", "lattice_lengths_A": [2.937, 2.937, 5.053], "face": "(10-11)", "cells_in_the_ending": 1, "outer_planes_before_relaxing": "Be, MgN₂ at 0.7 Å, Be at 1.3 Å, Be at 2.3 Å", "on_the_relaxed_bare_face": "each element's outermost atom lies at a depth of 0.0 Å for Be, 0.3 Å for N and 0.4 Å for Mg", "note": "The lattice lengths are the unstrained crystal's, and the bare levels the strained film's.", "hse06_gap_eV": 5.43, "r2scan_rvv10_gap_without_spin_orbit_coupling_eV": 4.77, "spin_orbit_coupling_included": false, "bare_ionisation_energy_eV": 4.9, "bare_electron_affinity_eV": -0.52}, "fit": "4 cells of MgBe₂N₂(10-11) on 3 of CuSbS₂(001), with [1-210] along [100], in 68.3 Å² and 236 atoms; the film is strained by +2.9% and −0.1% in the plane and −0.4% along its normal", "values": {"valence_offset_eV": 0.49, "conduction_offset_eV": 4.28, "work_of_separation_J_per_m2": 0.48, "shortest_distance_across_A": 2.05, "interface_dipole_eV": -0.47, "alignment": "staggered (type II), with the lower conduction edge in CuSbS₂ and the higher valence edge in MgBe₂N₂"}, "standard_errors": {}, "definitions": {"valence_offset_eV": "The film's valence edge less the substrate's.", "conduction_offset_eV": "The film's conduction edge less the substrate's.", "work_of_separation_J_per_m2": "The energy to part the interface into two relaxed slabs, with the film still strained.", "shortest_distance_across_A": "The shortest distance between an atom of the substrate and one of the film.", "interface_dipole_eV": "How far joining raises the film's levels against the substrate's, from where a common vacuum level puts them."}, "search": ["the learned potential PET-MAD, with D3's dispersion, relaxed 32 placings of 2 pairs of endings, and has a work of separation of 0.69 J/m² for this one", "CuSbS₂ ends, before relaxing and in one cell of its face, in CuS, S at 1.2 Å, Sb at 1.7 Å", "MgBe₂N₂ ends, before relaxing and in one cell of its face, in Be, MgN₂ at 0.7 Å, Be at 1.3 Å, Be at 2.3 Å"], "other_endings": ["in the same DFT with CuSbS₂ ending in Sb, S at 0.5 Å, CuS at 1.6 Å, which ranks 0.08 J/m² behind: valence offset +0.08 eV, conduction offset +3.86 eV, dipole −0.13 eV and work of separation 0.39 J/m², with a bare ionisation energy of 5.10 eV for CuSbS₂ and Be–S nearest across (its joined cell's furthest atom, of Be, moved 0.30 Å)"], "bonding": "shortest distance across 2.05 Å (N–Cu, the film's atom first); contacts within 1.17 times their covalent radii and 0.7 Å of both atoms' shortest: N–Cu 1.5 per nm² at 2.05 Å, Be–Cu 1.5 per nm² at 2.57 Å, Mg–S 1.5 per nm² at 2.79 Å", "structure": {"cell_A": [[0.0, 6.042, 0.0], [-11.306, 0.0, 0.0], [0.0, 0.0, 57.6]], "symbols": "S Cu S Sb Sb S Cu S S Cu S Sb Sb S Cu S S Cu S Sb Sb S Cu S S Cu S Sb Sb S Cu S S Cu S Sb Sb S Cu S S Cu S Sb Sb S Cu S S Cu S Sb Sb S Cu S S Cu S Sb Sb S Cu S S Cu S Sb Sb S Cu S S Cu S Sb Sb S Cu S S Cu S Sb Sb S Cu S S Cu S Sb Sb S Cu S Be N Mg N Be Be N Mg N Be Be N Mg N Be Be N Mg N Be Be N Mg N Be Be N Mg N Be Be N Mg N Be Be N Mg N Be Be N Mg N Be Be N Mg N Be Be N Mg N Be Be N Mg N Be Be N Mg N Be Be N Mg N Be Be N Mg N Be Be N Mg N Be Be N Mg N Be Be N Mg N Be Be N Mg N Be Be N Mg N Be Be N Mg N Be Be N Mg N Be Be N Mg N Be Be N Mg N Be Be N Mg N Be Be N Mg N Be Be N Mg N Be Be N Mg N Be", "substrate_atoms": 96, "positions_from_the_learned_potential_A": [[-6.6, 2.34, 7.07], [-6.59, 4.45, 7.73], [-4.71, 5.47, 8.16], [-4.71, 1.81, 8.71], [-6.6, 4.44, 10.69], [-6.6, 0.79, 11.15], [-4.71, 1.51, 12.22], [-4.71, 3.78, 12.3], [-4.71, 0.76, 14.37], [-4.71, 4.53, 14.46], [-6.6, 3.77, 15.54], [-6.6, 1.37, 16.02], [-4.71, 4.67, 17.86], [-4.71, 2.27, 18.34], [-6.6, 1.52, 19.42], [-6.6, 5.28, 19.51], [-6.6, 2.26, 21.58], [-6.6, 4.54, 21.66], [-4.71, 5.29, 22.75], [-4.71, 1.65, 23.23], [-6.6, 4.39, 25.06], [-6.6, 0.75, 25.55], [-4.71, 1.51, 26.63], [-4.71, 3.78, 26.72], [-4.71, 0.76, 28.78], [-4.71, 4.53, 28.87], [-6.6, 3.82, 29.94], [-6.6, 1.45, 30.5], [-4.72, 4.81, 32.2], [-4.95, 2.53, 33.08], [-6.79, 1.8, 34.36], [-6.54, 5.58, 33.75], [-2.83, 2.34, 7.07], [-2.82, 4.45, 7.73], [-0.94, 5.47, 8.16], [-0.94, 1.81, 8.71], [-2.83, 4.44, 10.69], [-2.83, 0.79, 11.15], [-0.94, 1.51, 12.22], [-0.94, 3.78, 12.3], [-0.94, 0.76, 14.37], [-0.94, 4.53, 14.46], [-2.83, 3.77, 15.54], [-2.83, 1.37, 16.02], [-0.94, 4.67, 17.86], [-0.94, 2.27, 18.34], [-2.83, 1.52, 19.42], [-2.83, 5.28, 19.51], [-2.83, 2.26, 21.58], [-2.83, 4.54, 21.66], [-0.94, 5.29, 22.75], [-0.94, 1.65, 23.23], [-2.83, 4.39, 25.06], [-2.83, 0.75, 25.55], [-0.94, 1.51, 26.63], [-0.94, 3.78, 26.72], [-0.94, 0.76, 28.78], [-0.94, 4.53, 28.87], [-2.82, 3.76, 29.93], [-2.84, 1.38, 30.37], [-0.95, 4.78, 32.24], [-0.99, 2.54, 33.21], [-2.97, 1.58, 33.22], [-2.83, 5.47, 33.82], [-10.37, 2.34, 7.07], [-10.36, 4.45, 7.73], [-8.48, 5.47, 8.16], [-8.48, 1.81, 8.71], [-10.37, 4.44, 10.69], [-10.36, 0.79, 11.15], [-8.48, 1.51, 12.22], [-8.48, 3.78, 12.3], [-8.48, 0.76, 14.37], [-8.48, 4.53, 14.46], [-10.36, 3.77, 15.54], [-10.36, 1.37, 16.02], [-8.48, 4.67, 17.86], [-8.48, 2.27, 18.34], [-10.36, 1.52, 19.42], [-10.36, 5.28, 19.51], [-10.36, 2.26, 21.58], [-10.36, 4.54, 21.66], [-8.48, 5.29, 22.75], [-8.48, 1.65, 23.23], [-10.36, 4.39, 25.06], [-10.36, 0.75, 25.55], [-8.48, 1.51, 26.63], [-8.48, 3.78, 26.72], [-8.48, 0.76, 28.78], [-8.48, 4.53, 28.87], [-10.37, 3.79, 29.95], [-10.36, 1.39, 30.36], [-8.47, 4.85, 32.22], [-8.39, 2.49, 32.87], [-10.35, 1.54, 33.17], [-10.41, 5.46, 33.85], [-7.6, 3.49, 50.53], [-8.37, 1.98, 50.25], [-10.07, 3.5, 50.16], [-6.03, 3.49, 49.94], [-6.77, 1.98, 49.41], [-8.72, 1.98, 48.51], [-9.53, 3.5, 47.99], [-11.16, 1.99, 47.84], [-7.15, 1.98, 47.69], [-7.96, 3.49, 47.18], [-9.87, 3.5, 46.26], [-10.68, 1.99, 45.73], [-6.66, 1.98, 45.6], [-8.3, 3.49, 45.46], [-9.11, 1.98, 44.93], [-11.01, 1.99, 44.0], [-6.17, 1.99, 43.47], [-7.81, 3.5, 43.33], [-9.44, 1.98, 43.2], [-10.25, 3.49, 42.66], [-6.5, 1.99, 41.74], [-7.31, 3.5, 41.2], [-8.95, 1.98, 41.07], [-10.58, 3.49, 40.94], [-5.74, 3.49, 40.4], [-7.66, 3.49, 39.49], [-8.44, 1.98, 38.96], [-10.13, 3.49, 38.82], [-6.09, 3.48, 38.69], [-6.86, 1.98, 38.16], [-8.88, 1.97, 37.27], [-9.59, 3.47, 36.75], [-5.49, 3.51, 36.42], [-7.23, 1.97, 36.35], [-8.05, 3.51, 36.13], [-1.94, 5.01, 50.53], [-2.72, 3.49, 50.25], [-4.42, 5.01, 50.16], [-0.37, 5.01, 49.94], [-1.11, 3.5, 49.41], [-3.07, 3.5, 48.51], [-3.87, 5.01, 47.99], [-5.51, 3.5, 47.84], [-1.5, 3.49, 47.69], [-2.31, 5.0, 47.18], [-4.22, 5.01, 46.26], [-5.03, 3.5, 45.73], [-1.01, 3.5, 45.6], [-2.65, 5.0, 45.46], [-3.46, 3.49, 44.93], [-5.36, 3.5, 44.0], [-0.52, 3.5, 43.47], [-2.15, 5.01, 43.33], [-3.79, 3.49, 43.2], [-4.6, 5.0, 42.66], [-0.85, 3.5, 41.74], [-1.66, 5.01, 41.2], [-3.3, 3.5, 41.07], [-4.93, 5.0, 40.94], [-0.09, 5.0, 40.4], [-2.0, 5.01, 39.48], [-2.81, 3.5, 38.99], [-4.45, 5.0, 38.82], [-0.43, 5.01, 38.69], [-1.24, 3.51, 38.14], [-3.17, 3.52, 37.25], [-3.95, 5.01, 36.76], [-11.2, 5.01, 36.41], [-1.6, 3.51, 36.44], [-2.41, 5.02, 35.99], [-7.6, 0.47, 50.53], [-8.37, 5.0, 50.25], [-10.07, 0.48, 50.16], [-6.03, 0.47, 49.94], [-6.77, 5.01, 49.41], [-8.72, 5.01, 48.51], [-9.53, 0.48, 47.99], [-11.16, 5.01, 47.84], [-7.15, 5.0, 47.69], [-7.96, 0.47, 47.18], [-9.87, 0.48, 46.26], [-10.68, 5.01, 45.73], [-6.66, 5.01, 45.6], [-8.3, 0.46, 45.46], [-9.11, 5.0, 44.93], [-11.01, 5.01, 44.0], [-6.17, 5.01, 43.47], [-7.81, 0.47, 43.33], [-9.44, 5.0, 43.2], [-10.25, 0.47, 42.66], [-6.5, 5.01, 41.74], [-7.31, 0.48, 41.2], [-8.95, 5.01, 41.07], [-10.58, 0.46, 40.94], [-5.74, 0.47, 40.4], [-7.66, 0.47, 39.48], [-8.47, 5.0, 39.01], [-10.12, 0.46, 38.82], [-6.09, 0.47, 38.68], [-6.89, 4.99, 38.17], [-8.85, 4.99, 37.31], [-9.58, 0.48, 36.78], [-5.5, 0.44, 36.46], [-7.28, 4.98, 36.5], [-8.04, 0.43, 36.15], [-1.94, 1.98, 50.53], [-2.72, 0.47, 50.25], [-4.42, 1.99, 50.16], [-0.37, 1.98, 49.94], [-1.11, 0.47, 49.41], [-3.07, 0.47, 48.51], [-3.87, 1.99, 47.99], [-5.51, 0.48, 47.84], [-1.5, 0.47, 47.69], [-2.31, 1.98, 47.18], [-4.22, 1.99, 46.26], [-5.03, 0.48, 45.73], [-1.01, 0.47, 45.6], [-2.65, 1.98, 45.46], [-3.46, 0.47, 44.93], [-5.36, 0.48, 44.0], [-0.52, 0.48, 43.47], [-2.15, 1.98, 43.33], [-3.79, 0.46, 43.2], [-4.6, 1.98, 42.66], [-0.85, 0.48, 41.74], [-1.66, 1.99, 41.2], [-3.3, 0.47, 41.07], [-4.93, 1.98, 40.94], [-0.09, 1.98, 40.4], [-2.0, 1.99, 39.48], [-2.8, 0.48, 38.99], [-4.44, 1.99, 38.8], [-0.43, 1.99, 38.69], [-1.23, 0.48, 38.14], [-3.16, 0.47, 37.26], [-3.92, 1.99, 36.73], [-11.21, 1.99, 36.43], [-1.58, 0.49, 36.45], [-2.37, 2.0, 36.12]], "relaxed_positions_A": [[-6.6, 2.34, 7.07], [-6.59, 4.45, 7.73], [-4.71, 5.47, 8.16], [-4.71, 1.81, 8.71], [-6.6, 4.44, 10.69], [-6.6, 0.79, 11.15], [-4.71, 1.51, 12.22], [-4.71, 3.78, 12.3], [-4.71, 0.76, 14.37], [-4.71, 4.53, 14.46], [-6.6, 3.77, 15.54], [-6.6, 1.37, 16.02], [-4.71, 4.67, 17.86], [-4.71, 2.27, 18.34], [-6.6, 1.52, 19.42], [-6.6, 5.28, 19.51], [-6.6, 2.26, 21.58], [-6.6, 4.54, 21.66], [-4.71, 5.29, 22.75], [-4.71, 1.65, 23.23], [-6.6, 4.39, 25.06], [-6.6, 0.75, 25.55], [-4.71, 1.51, 26.63], [-4.71, 3.78, 26.72], [-4.71, 0.76, 28.78], [-4.71, 4.53, 28.87], [-6.6, 3.83, 29.95], [-6.6, 1.47, 30.57], [-4.73, 4.77, 32.19], [-4.99, 2.43, 32.95], [-6.81, 1.73, 34.37], [-6.57, 5.48, 33.75], [-2.83, 2.34, 7.07], [-2.82, 4.45, 7.73], [-0.94, 5.47, 8.16], [-0.94, 1.81, 8.71], [-2.83, 4.44, 10.69], [-2.83, 0.79, 11.15], [-0.94, 1.51, 12.22], [-0.94, 3.78, 12.3], [-0.94, 0.76, 14.37], [-0.94, 4.53, 14.46], [-2.83, 3.77, 15.54], [-2.83, 1.37, 16.02], [-0.94, 4.67, 17.86], [-0.94, 2.27, 18.34], [-2.83, 1.52, 19.42], [-2.83, 5.28, 19.51], [-2.83, 2.26, 21.58], [-2.83, 4.54, 21.66], [-0.94, 5.29, 22.75], [-0.94, 1.65, 23.23], [-2.83, 4.39, 25.06], [-2.83, 0.75, 25.55], [-0.94, 1.51, 26.63], [-0.94, 3.78, 26.72], [-0.94, 0.76, 28.78], [-0.94, 4.53, 28.87], [-2.82, 3.77, 29.91], [-2.85, 1.38, 30.37], [-0.96, 4.75, 32.27], [-1.01, 2.47, 33.13], [-3.01, 1.53, 33.23], [-2.85, 5.41, 33.83], [-10.37, 2.34, 7.07], [-10.36, 4.45, 7.73], [-8.48, 5.47, 8.16], [-8.48, 1.81, 8.71], [-10.37, 4.44, 10.69], [-10.36, 0.79, 11.15], [-8.48, 1.51, 12.22], [-8.48, 3.78, 12.3], [-8.48, 0.76, 14.37], [-8.48, 4.53, 14.46], [-10.36, 3.77, 15.54], [-10.36, 1.37, 16.02], [-8.48, 4.67, 17.86], [-8.48, 2.27, 18.34], [-10.36, 1.52, 19.42], [-10.36, 5.28, 19.51], [-10.36, 2.26, 21.58], [-10.36, 4.54, 21.66], [-8.48, 5.29, 22.75], [-8.48, 1.65, 23.23], [-10.36, 4.39, 25.06], [-10.36, 0.75, 25.55], [-8.48, 1.51, 26.63], [-8.48, 3.78, 26.72], [-8.48, 0.76, 28.78], [-8.48, 4.53, 28.87], [-10.37, 3.78, 29.92], [-10.35, 1.39, 30.36], [-8.5, 4.8, 32.21], [-8.38, 2.41, 32.8], [-10.35, 1.49, 33.17], [-10.39, 5.4, 33.86], [-7.58, 3.49, 50.61], [-8.35, 1.98, 50.33], [-10.06, 3.49, 50.24], [-6.01, 3.49, 50.02], [-6.75, 1.98, 49.49], [-8.7, 1.98, 48.59], [-9.51, 3.49, 48.07], [-11.14, 1.98, 47.92], [-7.13, 1.98, 47.77], [-7.94, 3.49, 47.26], [-9.85, 3.49, 46.34], [-10.66, 1.98, 45.81], [-6.64, 1.98, 45.68], [-8.28, 3.48, 45.54], [-9.09, 1.97, 45.01], [-11.0, 1.98, 44.08], [-6.15, 1.98, 43.55], [-7.79, 3.49, 43.41], [-9.42, 1.97, 43.28], [-10.23, 3.48, 42.74], [-6.49, 1.98, 41.82], [-7.29, 3.49, 41.28], [-8.93, 1.98, 41.15], [-10.57, 3.48, 41.02], [-5.72, 3.48, 40.48], [-7.64, 3.49, 39.56], [-8.42, 1.97, 39.01], [-10.11, 3.48, 38.9], [-6.07, 3.47, 38.75], [-6.85, 1.97, 38.26], [-8.87, 1.97, 37.32], [-9.57, 3.47, 36.8], [-5.49, 3.5, 36.54], [-7.21, 1.97, 36.36], [-8.03, 3.51, 36.19], [-1.92, 5.0, 50.61], [-2.7, 3.49, 50.33], [-4.4, 5.0, 50.24], [-0.36, 5.0, 50.02], [-1.1, 3.49, 49.49], [-3.05, 3.49, 48.59], [-3.85, 5.0, 48.07], [-5.49, 3.49, 47.92], [-1.48, 3.49, 47.77], [-2.29, 5.0, 47.26], [-4.2, 5.0, 46.34], [-5.01, 3.49, 45.81], [-0.99, 3.49, 45.68], [-2.63, 4.99, 45.54], [-3.44, 3.48, 45.01], [-5.34, 3.49, 44.08], [-0.5, 3.49, 43.55], [-2.13, 5.0, 43.41], [-3.77, 3.48, 43.28], [-4.58, 4.99, 42.74], [-0.83, 3.49, 41.82], [-1.64, 5.0, 41.28], [-3.28, 3.49, 41.15], [-4.91, 4.99, 41.02], [-0.07, 4.99, 40.48], [-1.98, 5.0, 39.56], [-2.79, 3.49, 39.05], [-4.43, 4.99, 38.9], [-0.41, 5.0, 38.75], [-1.22, 3.5, 38.22], [-3.16, 3.51, 37.33], [-3.94, 5.0, 36.81], [-11.19, 4.99, 36.51], [-1.58, 3.49, 36.49], [-2.38, 5.0, 36.1], [-7.58, 0.47, 50.61], [-8.35, 5.0, 50.33], [-10.06, 0.47, 50.24], [-6.01, 0.47, 50.02], [-6.75, 5.0, 49.49], [-8.7, 5.0, 48.59], [-9.51, 0.47, 48.07], [-11.14, 5.0, 47.92], [-7.13, 5.0, 47.77], [-7.94, 0.46, 47.26], [-9.85, 0.47, 46.34], [-10.66, 5.0, 45.81], [-6.64, 5.0, 45.68], [-8.28, 0.46, 45.54], [-9.09, 4.99, 45.01], [-11.0, 5.0, 44.08], [-6.15, 5.0, 43.55], [-7.79, 0.47, 43.41], [-9.42, 4.99, 43.28], [-10.23, 0.46, 42.74], [-6.49, 5.0, 41.82], [-7.29, 0.47, 41.28], [-8.93, 5.0, 41.15], [-10.57, 0.46, 41.02], [-5.72, 0.46, 40.48], [-7.64, 0.46, 39.56], [-8.45, 4.99, 39.06], [-10.11, 0.46, 38.9], [-6.07, 0.47, 38.75], [-6.88, 4.99, 38.24], [-8.84, 4.98, 37.37], [-9.57, 0.47, 36.82], [-5.49, 0.43, 36.57], [-7.26, 4.98, 36.55], [-8.03, 0.42, 36.22], [-1.92, 1.98, 50.61], [-2.7, 0.46, 50.33], [-4.4, 1.98, 50.24], [-0.36, 1.98, 50.02], [-1.1, 0.47, 49.49], [-3.05, 0.47, 48.59], [-3.85, 1.98, 48.07], [-5.49, 0.47, 47.92], [-1.48, 0.47, 47.77], [-2.29, 1.98, 47.26], [-4.2, 1.98, 46.34], [-5.01, 0.47, 45.81], [-0.99, 0.47, 45.68], [-2.63, 1.97, 45.54], [-3.44, 0.46, 45.01], [-5.34, 0.47, 44.08], [-0.5, 0.47, 43.55], [-2.13, 1.98, 43.41], [-3.77, 0.46, 43.28], [-4.58, 1.97, 42.74], [-0.83, 0.47, 41.82], [-1.64, 1.98, 41.28], [-3.28, 0.47, 41.15], [-4.91, 1.97, 41.02], [-0.07, 1.97, 40.48], [-1.98, 1.98, 39.56], [-2.79, 0.47, 39.04], [-4.42, 1.98, 38.89], [-0.41, 1.98, 38.75], [-1.21, 0.46, 38.22], [-3.15, 0.46, 37.32], [-3.92, 1.98, 36.79], [-11.2, 1.98, 36.54], [-1.57, 0.48, 36.49], [-2.35, 1.99, 36.19]], "largest_force_eV_per_A": 0.059}, "run_times": ["structure search with the learned potential PET-MAD and D3 (236 atoms): 467 s on 16 vCPUs (AMD EPYC).", "r²SCAN+rVV10 potentials and edges of a bulk crystal in our DFT code, 2 runs (5 to 16 atoms): 4 to 7 s each on 16 vCPUs (AMD EPYC).", "HSE06 band edges of a bulk crystal in our DFT code, 2 runs (5 to 16 atoms): 5 to 11 s each on 16 vCPUs (AMD EPYC).", "r²SCAN+rVV10 relaxation of a slab in our DFT code, 5 runs (96 to 236 atoms): 96 to 1,660 s each on 16 vCPUs (AMD EPYC, Intel Xeon).", "r²SCAN+rVV10 single point of a slab in our DFT code, 5 runs (96 to 236 atoms): 44 to 1,201 s each on 16 vCPUs (Intel Xeon)."]}